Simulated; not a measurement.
{"series": "Triangular islands of Rh on Rh(111)", "what_changes": "the island's size", "about": "These values are gathered from the members' own records, and the series may have further members that aren't given here. A pair of members is compared in the methods that have both. The methods disagree on it if two put it in opposite orders, each by more than any stated margin, and it's otherwise too close to tell if one is within that margin. Signs are counted likewise. A percentage is null where the mean size is within the margin. Agreement between methods doesn't show that they're right.", "quantities": [{"quantity": "the energy with A steps less that with B steps, in meV for each atomic length of outline", "methods_and_checks": ["Single points in VASP on PBEsol's structures, each stretched to the method's own bulk lattice, at 0 K and with no reconstruction. They haven't been checked against measurements."], "members": [{"member": "6 atoms", "note": "This metal is nearly magnetic, and spin wasn't tried, so r²SCAN+rVV10's values may not be of its lowest state.", "r²SCAN+rVV10": 30.0, "PBEsol": 24.7, "RPBE": 26.8}, {"member": "10 atoms", "note": "This metal is nearly magnetic, and spin wasn't tried, so r²SCAN+rVV10's values may not be of its lowest state.", "r²SCAN+rVV10": 42.4, "PBEsol": 38.1, "RPBE": 37.7}, {"member": "15 atoms", "note": "This metal is nearly magnetic, and spin wasn't tried, so r²SCAN+rVV10's values may not be of its lowest state.", "r²SCAN+rVV10": 43.5, "PBEsol": 38.8, "RPBE": 38.9}], "agreement": {"margin": 3.0, "all methods": {"on_each_member's_sign": {"agree": 3, "disagree": 0}, "on_each_pair's_order": {"agree": 2, "disagree": 0, "too_close_to_tell": 1}}, "PBEsol against r²SCAN+rVV10": {"on_each_member's_sign": {"agree": 3, "disagree": 0}, "on_each_pair's_order": {"agree": 2, "disagree": 0, "too_close_to_tell": 1}, "mean_difference": -4.77, "mean_absolute_difference_as_percent_of_the_mean_size": 12.3, "mean_absolute_difference_in_changes_between_members_as_percent_of_their_mean_size": 7.4}, "RPBE against r²SCAN+rVV10": {"on_each_member's_sign": {"agree": 3, "disagree": 0}, "on_each_pair's_order": {"agree": 2, "disagree": 0, "too_close_to_tell": 1}, "mean_difference": -4.17, "mean_absolute_difference_as_percent_of_the_mean_size": 10.8, "mean_absolute_difference_in_changes_between_members_as_percent_of_their_mean_size": 11.1}}}]}